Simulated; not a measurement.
{"material": "amorphous Si₇₇Y₁₈La₅ oxide", "family": "silicate, aluminate and oxynitride glasses", "design": {"Al": 0, "Mg": 0, "Sr": 0, "La": 5, "Y": 18, "Sc": 0, "Ta": 0, "Ti": 0, "nitrogen": 0}, "nominal_atomic_percent": {"Si": 26.69, "Y": 6.24, "La": 1.73, "O": 65.34}, "method": "One small cell of this glass, which a learned potential quenched from the melt. r²SCAN in the DFT code relaxed the atoms without spin, in a cell whose volume the potential had set, and HSE06 was run on the result. A gap lies between a cell's highest filled and lowest empty levels at Γ, so tail and defect states count. The formation energy is from the elements' crystals and O₂ and N₂ molecules, with no correction. The quench is many orders of magnitude faster than any real melt's, and the glass has no hydrogen or pores, so a deposited film may be denser or lighter. This composition may crystallise or unmix when it is really melted.", "check_against_measurements": "None of these values has been checked against measurements.", "atoms_in_the_cell": {"La": 1, "O": 51, "Si": 21, "Y": 5}, "shows_crystalline_order": false, "formation_energy_ev_per_atom": -3.075, "r2scan_gap_ev": 4.319, "hse06_gap_ev": 5.872, "relaxation": {"converged": true, "steps": 9, "energy_change_ev": -0.13, "largest_force_left_ev_per_angstrom": 0.027}, "structure_from_the_learned_potential": {"cubic_cell_side_angstrom": 10.46, "positions_angstrom": {"La": [[8.587, 5.045, 4.784]], "O": [[10.266, 6.403, 6.235], [3.006, 10.259, 1.666], [7.905, 1.564, 0.221], [2.676, 8.593, 10.143], [9.539, 6.746, 0.721], [3.506, 6.042, 10.343], [9.087, 0.156, 8.442], [9.052, 1.1, 2.63], [0.643, 2.079, 1.159], [0.04, 1.106, 6.391], [6.874, 7.755, 1.756], [2.57, 3.538, 10.443], [4.314, 1.288, 3.448], [2.004, 5.866, 4.55], [0.053, 4.428, 0.233], [7.593, 9.003, 9.964], [9.361, 8.202, 8.108], [10.215, 9.347, 10.397], [1.316, 0.687, 8.599], [3.156, 9.574, 4.331], [0.236, 3.886, 4.352], [3.243, 10.122, 6.985], [1.606, 7.077, 1.533], [5.03, 5.476, 6.896], [4.604, 6.41, 2.545], [7.834, 3.861, 9.777], [10.299, 6.015, 3.092], [8.417, 2.698, 5.389], [6.766, 6.02, 3.814], [6.549, 5.922, 9.0], [6.909, 10.297, 1.798], [6.504, 5.242, 1.202], [6.646, 2.279, 2.684], [5.115, 9.137, 0.39], [1.818, 4.313, 2.252], [4.414, 7.886, 5.747], [5.92, 2.266, 5.383], [4.708, 3.863, 3.59], [1.849, 8.032, 6.088], [7.724, 6.61, 6.756], [1.108, 6.563, 9.488], [3.684, 0.425, 9.535], [9.72, 2.478, 8.683], [3.268, 2.304, 7.711], [1.574, 0.927, 3.453], [9.344, 5.672, 8.641], [5.165, 3.899, 9.965], [7.234, 2.003, 7.908], [7.201, 4.262, 6.793], [10.236, 8.661, 2.658], [2.229, 5.479, 7.082]], "Si": [[8.186, 2.366, 9.259], [10.339, 1.112, 7.969], [1.05, 4.985, 3.528], [10.208, 5.835, 10.002], [3.22, 8.943, 5.844], [2.296, 7.072, 0.026], [0.023, 7.262, 1.975], [9.069, 9.262, 9.312], [7.654, 1.264, 1.832], [2.894, 0.809, 8.131], [1.495, 6.463, 6.096], [1.216, 3.486, 0.824], [3.042, 0.309, 3.276], [9.213, 6.768, 7.482], [5.42, 2.422, 3.803], [7.16, 2.653, 6.406], [6.216, 6.423, 2.331], [6.656, 9.053, 0.826], [6.529, 5.629, 7.412], [6.532, 4.711, 10.103], [3.656, 9.757, 0.208]], "Y": [[4.067, 4.506, 1.399], [0.401, 0.023, 1.577], [3.43, 4.302, 8.471], [10.221, 1.744, 4.448], [4.483, 5.992, 4.787]]}}, "structure_relaxed_by_dft": {"cubic_cell_side_angstrom": 10.46, "positions_angstrom": {"La": [[8.575, 5.019, 4.778]], "O": [[10.248, 6.41, 6.228], [3.035, 10.255, 1.682], [7.944, 1.54, 0.249], [2.673, 8.624, 10.138], [9.513, 6.783, 0.661], [3.495, 6.074, 10.343], [9.099, 0.178, 8.472], [9.085, 1.086, 2.661], [0.626, 2.088, 1.119], [0.088, 1.138, 6.447], [6.881, 7.726, 1.741], [2.551, 3.548, 10.404], [4.357, 1.266, 3.473], [1.943, 5.896, 4.504], [0.057, 4.468, 0.226], [7.607, 9.015, 9.977], [9.366, 8.213, 8.112], [10.227, 9.337, 10.408], [1.333, 0.712, 8.66], [3.171, 9.57, 4.355], [0.205, 3.889, 4.309], [3.216, 10.107, 7.01], [1.55, 7.096, 1.488], [5.076, 5.409, 6.883], [4.586, 6.422, 2.579], [7.801, 3.826, 9.805], [10.245, 6.001, 3.024], [8.442, 2.673, 5.38], [6.773, 5.998, 3.792], [6.566, 5.905, 8.998], [6.935, 10.277, 1.836], [6.424, 5.229, 1.196], [6.692, 2.262, 2.726], [5.126, 9.119, 0.407], [1.81, 4.318, 2.231], [4.332, 7.83, 5.778], [5.938, 2.298, 5.411], [4.725, 3.851, 3.577], [1.776, 8.074, 6.079], [7.721, 6.615, 6.751], [1.114, 6.589, 9.449], [3.719, 0.447, 9.553], [9.736, 2.484, 8.724], [3.262, 2.294, 7.697], [1.603, 0.933, 3.458], [9.353, 5.67, 8.617], [5.135, 3.897, 9.935], [7.255, 1.994, 7.916], [7.274, 4.251, 6.801], [10.173, 8.657, 2.658], [2.262, 5.505, 6.997]], "Si": [[8.202, 2.338, 9.282], [10.366, 1.123, 8.017], [1.009, 4.999, 3.476], [10.217, 5.866, 9.974], [3.184, 8.94, 5.865], [2.283, 7.1, 0.013], [10.432, 7.29, 1.94], [9.083, 9.271, 9.332], [7.689, 1.241, 1.867], [2.901, 0.804, 8.158], [1.472, 6.494, 6.063], [1.201, 3.488, 0.792], [3.072, 0.303, 3.293], [9.204, 6.792, 7.472], [5.442, 2.421, 3.823], [7.198, 2.64, 6.415], [6.186, 6.421, 2.335], [6.672, 9.048, 0.835], [6.561, 5.599, 7.412], [6.508, 4.702, 10.1], [3.676, 9.762, 0.218]], "Y": [[4.037, 4.529, 1.367], [0.429, 0.02, 1.588], [3.42, 4.29, 8.443], [10.272, 1.718, 4.489], [4.434, 5.953, 4.804]]}}, "run_times": ["a learned potential's quench at 7 K/ps in LAMMPS, 4 melts to a run, 4 runs (401 atoms): 3,511 to 3,870 s each on 4 vCPUs (AMD EPYC).", "a learned potential's quench of 6 small cells in LAMMPS (81 atoms): 211 s on 4 vCPUs (AMD EPYC).", "r²SCAN relaxation, 6 runs (78 to 83 atoms): 46 to 171 s each on 16 vCPUs (Intel Xeon).", "r²SCAN single point, 6 runs (78 to 83 atoms): 8 to 23 s each on 16 vCPUs (Intel Xeon).", "HSE06 single point, 6 runs (78 to 83 atoms): 23 to 37 s each on 16 vCPUs (Intel Xeon)."]}